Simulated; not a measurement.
{"series": "The size of Tc on a site of In in crystals with a gap, at the charge +2", "what_changes": "the host", "about": "These values are gathered from the members' own records, and the series may have further members that aren't given here. A pair of members is compared in the methods that have both. The methods disagree on it if two put it in opposite orders, each by more than any stated margin, and it's otherwise too close to tell if one is within that margin. Signs are counted likewise. A percentage is null where the mean size is within the margin. Agreement between methods doesn't show that they're right.", "quantities": [{"quantity": "the relaxation volume with the Fermi level tied to the conduction band's edge, in Å³", "methods_and_checks": ["Plane-wave PAW DFT, from supercells' stresses, with each method on its own lattice. Against measurements, and as a share of their mean size, HSE06 missed the volumes of 12 dopants in Si, Ge, GaAs and diamond by 20% on average, the pressure shifts of 16 levels in Si, Ge, GaAs and InP by 19%, and the traceless dipoles of 6 defects in Si and diamond by 26%, with every clear sign right. Most of those levels' shifts are largely the band's own. No other host was checked, and so no oxide or nitride."], "members": [{"member": "bixbyite In2O3", "HSE06": 8.0, "DD-r²SCAN": 7.7, "r²SCAN": 7.5}, {"member": "zinc-blende InP", "HSE06": 20.8, "DD-r²SCAN": 20.7, "r²SCAN": 19.7}], "agreement": {"margin": 0.7, "all methods": {"on_each_member's_sign": {"agree": 2, "disagree": 0}, "on_each_pair's_order": {"agree": 1, "disagree": 0}}, "DD-r²SCAN against HSE06": {"on_each_member's_sign": {"agree": 2, "disagree": 0}, "on_each_pair's_order": {"agree": 1, "disagree": 0}, "mean_difference": -0.2, "mean_absolute_difference_as_percent_of_the_mean_size": 1.4, "mean_absolute_difference_in_changes_between_members_as_percent_of_their_mean_size": 1.6}, "r²SCAN against HSE06": {"on_each_member's_sign": {"agree": 2, "disagree": 0}, "on_each_pair's_order": {"agree": 1, "disagree": 0}, "mean_difference": -0.8, "mean_absolute_difference_as_percent_of_the_mean_size": 5.6, "mean_absolute_difference_in_changes_between_members_as_percent_of_their_mean_size": 4.7}}}]}